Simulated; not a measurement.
{"series": "Core-level shifts of the host's atoms around a guest on a site of O next to F on a site of O in monoclinic ZrO₂", "what_changes": "the guest and the charge, and with them at times the shape or the kind of site", "about": "These values are gathered from the members' own records, and the series may have further members that aren't given here. A pair of members is compared in the methods that have both. The methods disagree on it if two put it in opposite orders, each by more than any stated margin, and it's otherwise too close to tell if one is within that margin. Signs are counted likewise. A percentage is null where the mean size is within the margin. Agreement between methods doesn't show that they're right.", "quantities": [{"quantity": "the Zr 3d shift of the defect's own Zr, or else of the one whose bonds it changes most, or if our count of bonds finds none, of the one within 5.5 Å that has the largest initial-state shift, against its own site in the perfect crystal (or, if it's on none, the mean of the sites), in eV", "methods_and_checks": ["Each is a ΔSCF shift in VASP, with a whole core hole, on r²SCAN's structure in a cell of 144 sites, and is positive for a higher binding energy. A small v is a vacancy. This method missed its lab check: r²SCAN's shifts of hosts' atoms were a mean 56% off those measured for the same bonds at surfaces, at interfaces and in films, mostly too large at charged defects and too small at neutral ones, and its shifts of guests were 89% off. That of Si–H in silicon had the wrong sign, and no metal's line was checked."], "members": [{"member": "C_O–F_O(-1)", "note": "The Zr is on or near a site of its own, 2.1 Å from the nearest part of the defect, and has 5 O at 2.08 to 2.29 Å, 1 C at 2.12 Å and 1 F at 2.35 Å. The site of O that holds C is of kind 1 of 2, which has 4 Zr at 2.15 to 2.27 Å in the perfect crystal. The site of O that holds F is of kind 2 of 2, which has 3 Zr at 2.05 to 2.16 Å in the perfect crystal.", "r²SCAN": -1.16, "HSE06": -1.24, "PBEsol": -1.06}, {"member": "Cl_O–F_O(+2)", "note": "The Zr is on or near a site of its own, 2.4 Å from the nearest part of the defect, and has 5 O at 2.01 to 2.27 Å, 1 F at 2.43 Å and 1 Cl at 2.44 Å. The site of O that holds Cl is of kind 2 of 2, which has 3 Zr at 2.05 to 2.16 Å in the perfect crystal. The site of O that holds F is of kind 2 of 2, which has 3 Zr at 2.05 to 2.16 Å in the perfect crystal.", "r²SCAN": 0.51, "HSE06": 0.55, "PBEsol": 0.48}, {"member": "Cl_O–F_O(0)", "note": "The Zr is on or near a site of its own, 2.3 Å from the nearest part of the defect, and has 5 O at 2.11 to 2.26 Å, 1 F at 2.32 Å and 1 Cl at 2.46 Å. The site of O that holds Cl is of kind 2 of 2, which has 3 Zr at 2.05 to 2.16 Å in the perfect crystal. The site of O that holds F is of kind 2 of 2, which has 3 Zr at 2.05 to 2.16 Å in the perfect crystal. With the hole the far atoms feel only part of the charge that they do of a hole in the perfect crystal (72% in PBEsol). So some charge may have fallen towards that hole, or another final state may lie close by, and this shift is less sure.", "r²SCAN": -2.15, "HSE06": -2.68, "PBEsol": -1.73}], "agreement": {"margin": 0.1, "all methods": {"on_each_member's_sign": {"agree": 3, "disagree": 0}, "on_each_pair's_order": {"agree": 3, "disagree": 0}}, "HSE06 against r²SCAN": {"on_each_member's_sign": {"agree": 3, "disagree": 0}, "on_each_pair's_order": {"agree": 3, "disagree": 0}, "mean_difference": -0.19, "mean_absolute_difference_as_percent_of_the_mean_size": 17.0, "mean_absolute_difference_in_changes_between_members_as_percent_of_their_mean_size": 21.4}, "PBEsol against r²SCAN": {"on_each_member's_sign": {"agree": 3, "disagree": 0}, "on_each_pair's_order": {"agree": 3, "disagree": 0}, "mean_difference": 0.163, "mean_absolute_difference_as_percent_of_the_mean_size": 14.4, "mean_absolute_difference_in_changes_between_members_as_percent_of_their_mean_size": 16.9}}}]}